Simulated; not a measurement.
{"subject": "Segregation of In to the Σ5 (210)[001] symmetric tilt boundary of Ir (fcc)", "series": ["Guests at the Σ5 (210)[001] symmetric tilt boundary of Ir (fcc), in which the guest changes", "In at the grain boundaries of Ir (fcc), in which the boundary changes", "In at the Σ5 (210)[001] symmetric tilt boundary of fcc metals, in which the host changes"], "method": "Plane-wave PAW r²SCAN, at a cutoff of 570 eV, with no spin–orbit coupling, zero-point energy or entropy. The periodic cell has 150 sites and one guest for every 0.83 nm² of the boundary, 8.6 Å from its images. Its size is fixed, and its second boundary, whose atoms are held, is 13.3 Å away. The learned potential PET-MAD proposed forms at the boundary from 24 starts. r²SCAN relaxed 7 of those forms, mostly the likeliest to be lowest. The perfect crystal, in a cell of 108 sites, was searched likewise. The starts had the guest both on sites and in holes, and an atom that it replaces goes to the perfect crystal. The boundary has more symmetry than the whole cell, so some of the forms that were relaxed may be near copies. Only the lowest of any that match is listed. A guest beside a vacancy wasn't tried, and a large one may lie lower there. Relaxations ran to 0.015 eV/Å, looser than the program's default, on 5 k-points with a Gaussian smearing of 0.25 eV. Each energy is a single point on 25 k-points, at a smearing of 0.15 eV, with a search for lower electronic states, extrapolated to no smearing. In those the program solves a few k-points and interpolates to the rest, which isn't its default, and the search's trials take a coarser mesh. The other cells' meshes are about as dense. The other methods are such single points on r²SCAN's lowest structures, scaled to their own volume of Ir: PBEsol (330 eV, lengths × 0.9959) and RPBE (330 eV, lengths × 1.011). Neighbours are an element's atoms up to 1.25 times as far as its nearest. A segregation energy is a form's energy less that of the guest's lowest form in the perfect crystal, so a negative one means that the boundary binds it. Whether the guest would dissolve or precipitate isn't tested.", "known_errors": "In our tests on 14 cases in metals, twice the area moved the lowest segregation energy by 0.04 eV on average (6% of the mean size, and at most 0.20 eV), and the change in the work of separation by 0.05 eV on average (5% of the mean size, and at most 0.39 eV). Harder searches on other potentials found a form over 0.05 eV lower, in the bulk or at the boundary, in none of 40 random cases, and on the faces in 1 of 40.", "lab_check": "This sort missed its lab check, of segregation energies in metals. Differences between guests' enthalpies in one metal were off by 0.43 eV, or 139% of their measured size. The median of three of our higher-energy boundaries stood for a polycrystal. Ours is the lowest site's energy at 0 K, while a measurement is made hot, and averages over many sites.", "clean_boundary": {"method": "r²SCAN", "crystal": "fcc", "sigma": 5, "disorientation_deg": 36.87, "energy_J_m2": 1.634, "excess_volume_A": 0.4, "work_of_separation_J_m2": 5.07, "roomiest_hole_radius_A": 2.25, "roomiest_hole_radius_in_the_bulk_A": 1.92, "repeat_in_coincidence_cells": 1, "found_by": "A search of 5,099 trials on interatomic potentials, ranked by the learned PET-MAD, varied the grains' slide, the boundary's number of atoms and its repeat, at the crystal's composition. r²SCAN relaxed the lowest candidates, and this is the lowest of those that ended soundly, or the simplest that ties with it."}, "in_the_perfect_crystal": [{"form": "in place of Ir", "r²SCAN": {"site_without_the_guest": {"neighbours": "12 Ir at a mean 2.72 Å", "Voronoi_volume_A3": 14.2}, "guest_to_neighbours_A": {"Ir": [2.77, 2.77, 2.77, 2.77, 2.77, 2.77, 2.77, 2.77, 2.77, 2.77, 2.77, 2.77]}, "guest_Voronoi_volume_A3": 15.0, "largest_move_of_the_host_A": 0.05, "guest_Bader_charge_e": 1.04}}], "at_the_boundary": [{"form": "in place of Ir, on the plane (the roomiest site)", "r²SCAN": {"site_without_the_guest": {"neighbours": "12 Ir at a mean 2.85 Å", "Voronoi_volume_A3": 16.9}, "guest_to_neighbours_A": {"Ir": [2.85, 2.86, 2.88, 2.88, 2.88, 2.88, 2.9, 2.9, 2.91, 2.91, 2.95, 2.96]}, "guest_Voronoi_volume_A3": 17.8, "largest_move_of_the_host_A": 0.09, "guest_Bader_charge_e": 1.0, "segregation_energy_eV": -1.13}}, {"form": "in place of Ir, 1.9 Å from the plane", "r²SCAN": {"site_without_the_guest": {"neighbours": "11 Ir at a mean 2.74 Å", "Voronoi_volume_A3": 15.5}, "guest_off_that_site_A": 0.31, "guest_to_neighbours_A": {"Ir": [2.72, 2.72, 2.73, 2.77, 2.77, 2.86, 2.88, 2.88, 2.98, 2.98, 3.06]}, "guest_Voronoi_volume_A3": 17.2, "largest_move_of_the_host_A": 0.16, "guest_Bader_charge_e": 1.01, "segregation_energy_eV": -0.73}}, {"form": "in place of Ir, 1.2 Å from the plane", "r²SCAN": {"site_without_the_guest": {"neighbours": "10 Ir at a mean 2.69 Å", "Voronoi_volume_A3": 15.0}, "guest_to_neighbours_A": {"Ir": [2.48, 2.67, 2.7, 2.7, 2.75, 2.75, 2.78, 2.81, 2.99, 3.0]}, "guest_Voronoi_volume_A3": 16.3, "largest_move_of_the_host_A": 0.12, "guest_Bader_charge_e": 0.92, "segregation_energy_eV": -0.51}}, {"form": "in place of Ir, 2.8 Å from the plane", "r²SCAN": {"site_without_the_guest": {"neighbours": "12 Ir at a mean 2.73 Å", "Voronoi_volume_A3": 14.3}, "guest_to_neighbours_A": {"Ir": [2.68, 2.68, 2.75, 2.75, 2.75, 2.8, 2.8, 2.81, 2.83, 2.83, 2.85, 2.98]}, "guest_Voronoi_volume_A3": 15.4, "largest_move_of_the_host_A": 0.14, "guest_Bader_charge_e": 1.04, "segregation_energy_eV": -0.26}}, {"form": "in place of Ir, 3.6 Å from the plane (the tightest site)", "r²SCAN": {"site_without_the_guest": {"neighbours": "12 Ir at a mean 2.72 Å", "Voronoi_volume_A3": 14.2}, "guest_to_neighbours_A": {"Ir": [2.68, 2.73, 2.73, 2.75, 2.75, 2.75, 2.75, 2.79, 2.81, 2.81, 2.83, 2.83]}, "guest_Voronoi_volume_A3": 15.0, "largest_move_of_the_host_A": 0.08, "guest_Bader_charge_e": 1.02, "segregation_energy_eV": -0.04}}], "lowest_form": {"segregation_energy_eV": {"r²SCAN": -1.13, "PBEsol": -1.18, "RPBE": -1.14}, "agreement": "The methods agree on the sign. In r²SCAN, PBEsol and RPBE the boundary binds the guest. They span 0.05 eV, or 4% of the largest."}, "cohesion": {"method": "The cell is parted at the weakest cut that was found for the clean boundary (others may be as weak) by 13 Å of vacuum, with a dipole correction, and relaxed. The change in the work of separation is the guest's energy on the faces less that in its lowest form at the boundary (Rice and Wang's measure), so a positive one strengthens it and a negative one embrittles it. This is ideal brittle parting, with no plasticity, and it matters only as far as the guest gathers there. r²SCAN relaxed 2 of the potential's forms on the faces. Some places that would also draw an added Ir atom out of the perfect crystal aren't counted for an added guest.", "lab_check": "This sort passed its lab check, of the sign of a guest's effect on cohesion in metals. Most of those measurements are loose, and the size of the change is unchecked.", "doubts": ["Some of these results are doubtful; see the notes after them."], "with_the_guest_in_its_lowest_form_on_or_just_under_either_face": {"form": "in place of Ir, 0.4 Å beyond the outermost plane of a face", "r²SCAN": {"site_without_the_guest": {"neighbours": "6 Ir at a mean 2.63 Å"}, "guest_off_that_site_A": 0.38, "guest_to_neighbours_A": {"Ir": [2.82, 2.82, 2.84, 2.84, 2.87, 2.94]}, "largest_move_of_the_host_A": 0.05, "guest_Bader_charge_e": 0.67, "change_in_work_function_eV": -0.17, "segregation_energy_eV": -2.8}, "change_in_work_of_separation_eV_per_guest": {"r²SCAN": -1.67, "PBEsol": -1.81, "RPBE": -1.57}, "at_this_coverage": {"r²SCAN": {"J_m2": -0.32, "percent_of_the_clean_work": -6.4}}, "agreement": "The methods agree on the sign. In r²SCAN, PBEsol and RPBE it lowers the work of separation of the boundary. They span 0.24 eV, or 13% of the largest."}, "with_the_guest_left_where_that_cut_finds_it": "the same form", "notes_on_the_results": {"doubts": ["So its faces are metastable, and the value of a guest that disturbs them is unsure by up to about 0.5 eV."]}}, "structure": {"about": "The lowest form at the boundary, relaxed in r²SCAN, in Å, from the guest outwards. The boundary is normal to z.", "cell": [[9.612, 4.299, 0.0], [0.0, 8.598, 0.0], [0.0, 0.0, 26.601]], "atoms": "In 0.00 0.00 0.00; Ir 0.00 -2.58 -1.21; Ir 0.00 -2.59 1.21; Ir 1.96 -0.80 -1.95; Ir -1.96 -0.80 -1.95; Ir -1.96 -0.82 1.95; Ir 1.96 -0.82 1.95; Ir -1.96 1.76 1.21; Ir 1.97 1.76 1.20; Ir 1.96 1.78 -1.21; Ir -1.97 1.78 -1.21; Ir 0.00 0.95 2.80; Ir 0.00 0.96 -2.79; Ir -3.83 0.00 0.00; Ir 3.84 0.00 0.00; Ir 0.00 3.47 1.89; Ir 0.00 3.48 -1.89; Ir 0.00 -1.62 -3.67; Ir 0.00 -1.64 3.67; Ir -1.93 -4.29 0.00; Ir 1.93 4.31 0.00; Ir -3.85 -2.55 -1.21; Ir 3.85 -2.55 -1.21; Ir 1.93 -3.37 -2.79; Ir -3.85 -2.56 1.21; Ir -1.93 -3.37 -2.79; Ir 3.85 -2.56 1.21; Ir -1.92 -3.38 2.78; Ir 1.93 -3.39 2.78; Ir -3.85 0.91 2.80; Ir 3.85 0.91 2.80; Ir 3.85 0.92 -2.80; Ir -3.85 0.92 -2.80; Ir -1.92 0.06 4.50; Ir 1.92 0.06 4.50; Ir 1.92 0.08 -4.50; Ir -1.92 0.08 -4.50; Ir -1.92 2.66 3.69; Ir 1.92 2.66 3.69; Ir -1.92 2.68 -3.69; Ir 1.92 2.68 -3.69; Ir 3.86 3.50 1.89; Ir 3.86 3.52 -1.89; Ir 3.85 -1.63 -3.70; Ir -3.85 -1.63 -3.70; Ir -3.85 -1.65 3.70; Ir 3.85 -1.65 3.70; Ir 0.00 1.79 5.38; Ir 0.00 1.81 -5.38; Ir 0.00 -4.22 -4.49; Ir 0.00 -4.24 4.49; Ir -1.92 -2.50 -5.37; Ir 1.92 -2.50 -5.37; Ir -1.92 -2.52 5.37; Ir 1.92 -2.52 5.37; Ir 0.00 -0.78 -6.27; Ir 0.00 -0.80 6.27; Ir -3.86 -5.08 -1.89; Ir -3.86 -5.10 1.89; Ir -3.84 1.78 5.36; Ir 3.85 1.78 5.36; Ir -3.84 1.80 -5.36; Ir 3.85 1.80 -5.36; Ir -3.84 -4.22 -4.51; Ir -3.84 -4.24 4.51; Ir 3.84 4.35 4.51; Ir 3.84 4.37 -4.51; Ir -1.92 0.91 7.05; Ir 1.92 0.91 7.06; Ir -1.92 0.93 -7.06; Ir 1.92 0.93 -7.06; Ir -3.84 -0.78 -6.27; Ir 3.84 -0.78 -6.27; Ir -3.84 -0.80 6.27; Ir 3.84 -0.80 6.27; Ir 1.92 3.50 6.27; Ir 1.92 3.52 -6.27; Ir 0.00 -3.37 -7.05; Ir 0.00 -3.39 7.05; Ir -1.92 -5.08 -6.27; Ir -1.92 -5.10 6.27; Ir 1.92 -1.66 -7.95; Ir -1.92 -1.65 -7.95; Ir 1.92 -1.68 7.95; Ir -1.92 -1.68 7.95; Ir 0.00 2.62 7.95; Ir 0.00 2.64 -7.95; Ir -3.84 -3.37 -7.05; Ir -3.84 -3.39 7.05; Ir 0.00 0.04 8.83; Ir 0.00 0.07 -8.83; Ir 3.84 2.62 7.95; Ir 3.84 2.64 -7.95; Ir 3.85 5.21 7.05; Ir 3.85 5.23 -7.05; Ir -3.84 0.05 8.82; Ir -3.85 0.07 -8.82; Ir 3.85 0.07 -8.82; Ir 3.85 0.05 8.82; Ir 0.00 -2.53 -9.63; Ir 0.00 -2.55 9.63; Ir -1.92 -4.23 -8.82; Ir -1.92 1.75 9.63; Ir 1.92 1.75 9.63; Ir 1.92 1.77 -9.63; Ir -1.92 1.77 -9.63; Ir -1.92 -4.25 8.83; Ir 1.92 4.35 8.83; Ir 1.92 4.37 -8.82; Ir -3.84 -5.95 -7.95; Ir -3.84 -5.98 7.95; Ir -3.85 -2.53 -9.63; Ir 3.85 -2.53 -9.63; Ir -3.85 -2.55 9.63; Ir 3.85 -2.55 9.63; Ir -1.92 -0.79 -10.53; Ir 1.92 -0.79 -10.53; Ir -1.92 -0.81 10.52; Ir 1.92 -0.81 10.52; Ir 0.00 3.49 10.52; Ir 0.00 3.51 -10.52; Ir 0.00 0.93 -11.43; Ir 0.00 0.91 11.43; Ir 3.85 3.49 10.52; Ir 3.85 3.51 -10.53; Ir -1.92 -3.37 -11.43; Ir 1.92 -3.37 -11.43; Ir -1.92 -3.39 11.43; Ir 1.92 -3.39 11.43; Ir -3.84 0.93 -11.43; Ir -3.84 0.91 11.43; Ir 3.85 0.93 -11.43; Ir 3.85 0.91 11.43; Ir 0.00 -1.61 -12.10; Ir 0.00 -1.64 12.10; Ir -3.84 -5.09 -10.53; Ir -3.84 -5.11 10.53; Ir -1.92 2.66 12.10; Ir 1.92 2.66 12.10; Ir -1.92 2.69 -12.10; Ir 1.92 2.69 -12.10; Ir -3.84 -1.61 -12.10; Ir 3.85 -1.61 -12.10; Ir -3.84 -1.64 12.10; Ir 3.85 -1.64 12.10; Ir -1.92 0.12 -13.29; Ir 1.92 0.12 -13.29; Ir 0.00 -4.18 -13.29; Ir -3.84 -4.18 -13.29; Ir 3.85 4.42 -13.29"}, "run_times": ["relaxations with the learned potential PET-MAD, which propose the guest's sites, 3 runs (108 to 150 atoms): 108 to 189 s each on 16 vCPUs (AMD EPYC, Intel Xeon).", "r²SCAN relaxation, 4 runs (108 to 109 atoms): 135 to 1,307 s each on 8 vCPUs (AMD EPYC, Intel Xeon).", "r²SCAN single point, with a search for lower electronic states, in the DFT code, 10 runs (108 to 150 atoms): 302 to 2,188 s each on 16 vCPUs (AMD EPYC, AMD EPYC 9755, Intel Xeon).", "PBEsol stresses of the perfect crystal, for its lattice, in the DFT code (1 atoms): 5 s on 16 vCPUs (AMD EPYC).", "PBEsol single point, with a search for lower electronic states, in the DFT code, 2 runs (108 atoms): 139 to 244 s each on 8 vCPUs (AMD EPYC, AMD EPYC 9755).", "RPBE stresses of the perfect crystal, for its lattice, in the DFT code (1 atoms): 5 s on 16 vCPUs (AMD EPYC).", "RPBE single point, with a search for lower electronic states, in the DFT code, 2 runs (108 atoms): 145 to 194 s each on 8 vCPUs (AMD EPYC, AMD EPYC 9755).", "r²SCAN relaxation (150 atoms): 18 s on one H200.", "r²SCAN relaxation, 9 runs (150 atoms): 237 to 833 s each on 16 vCPUs (AMD EPYC 9755, Intel Xeon, Intel Xeon 6975P-C).", "PBEsol single point, with a search for lower electronic states, in the DFT code, 2 runs (150 atoms): 23 to 36 s each on one H100.", "PBEsol single point, with a search for lower electronic states, in the DFT code, 2 runs (150 atoms): 548 to 561 s each on 16 vCPUs (AMD EPYC).", "RPBE single point, with a search for lower electronic states, in the DFT code, 2 runs (150 atoms): 26 to 33 s each on one H100.", "RPBE single point, with a search for lower electronic states, in the DFT code, 2 runs (150 atoms): 440 to 690 s each on 16 vCPUs (AMD EPYC).", "r²SCAN relaxation, 4 runs (150 atoms): 19 to 25 s each on one H100.", "r²SCAN single point, with a search for lower electronic states, in the DFT code, 2 runs (150 atoms): 130 to 137 s each on one H100."]}